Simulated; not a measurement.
{"material": "Pm-3m ScF₃(110) on Pnma SnSe(100)", "family": "junctions of semiconductors and insulators", "design": {"substrate": "SnSe", "film": "ScF3", "fit": 1}, "method": "One abrupt interface between two stoichiometric slabs in vacuum, at 0 K, with the film strained to the substrate. Indices are on the axes of each space group's standard setting. Each crystal was relaxed beforehand in r²SCAN+rVV10 in VASP. The learned potential PET-MAD ranked its faces and endings, and with D3 chose the arrangement, and but for magnetic metals and some other magnets set the film's thinning and inner displacements and each slab's far face, which DFT holds as they are. r²SCAN+rVV10 in our DFT code (PAW, 480 eV, dipole correction) relaxed up to 6 Å on each side of the interface, and the same atoms of each slab alone, for up to three pairs of endings. The values are those of the pair with the highest work of separation less the cost of its two cuts, which is the potential's less what the bare slabs gain in DFT. Band edges are those of the unstrained bulk crystals in HSE06, plus any spin–orbit shift from r²SCAN in VASP, lined up by the atoms' potentials in each slab's middle, and followed to the interface along any field there.", "check_against_measurements": {"summary": "The valence offsets were compared with published measurements on 103 pairs, whatever face was measured, and the conduction offsets on 40, many of them derived from measured gaps. They were 0.91 and 0.93 eV off (root mean square). Half of the valence offsets were within 0.38 eV, but 19 missed by over 1 eV, and the worst by 3.9 eV. Sorted afterwards, those with a face that is said to be made neutral by a partly filled plane, or with a warning of a field, did no better than predicting no change, and those with a gap of over 6 eV were about 1.2 eV off. The work and the dipole are unchecked. About a fifth of the library was added after this comparison: most of its magnets, ordered alloys and semimetals, every crystal of over 24 atoms, and those with Pr, Nd or a noble gas.", "properties": {"valence offset": {"bar": "missed, with a mean error in a change of 0.92 eV, against a bar of 0.35 and 1.76 for predicting no change", "least_change_taken_as_resolved": "0.95 eV"}, "conduction offset": {"bar": "missed, with a mean error in a change of 0.70 eV, against a bar of 0.35 and 1.42 for predicting no change", "least_change_taken_as_resolved": "0.95 eV"}}}, "warnings": ["Nothing tests how far the two crystals would react in time, or whether this interface could be grown. Other faces, endings or oxygen contents can give very different values."], "caution": "Some of these results are doubtful; see the notes after them.", "substrate": {"formula": "SnSe", "space_group": "Pnma", "lattice_lengths_A": [11.486, 4.112, 4.608], "face": "(100)", "cells_in_the_ending": 1, "outer_planes_before_relaxing": "Sn, Se at 0.3 Å, Se at 2.7 Å", "on_the_relaxed_bare_face": "each element's outermost atom lies at a depth of 0.0 Å for Sn and 0.3 Å for Se", "hse06_gap_eV": 0.98, "r2scan_rvv10_gap_without_spin_orbit_coupling_eV": 0.84, "spin_orbit_coupling_included": true, "bare_ionisation_energy_eV": 4.74, "bare_electron_affinity_eV": 3.75}, "film": {"formula": "ScF3", "space_group": "Pm-3m", "lattice_lengths_A": [4.032, 4.032, 4.032], "face": "(110)", "cells_in_the_ending": 1, "outer_planes_before_relaxing": "F, ScF at 1.4 Å, F₂ at 2.9 Å (the cut goes through a plane of F₂, and leaves it partly filled, with F)", "on_the_relaxed_bare_face": "each element's outermost atom lies at a depth of 0.0 Å for F and 1.8 Å for Sc", "note": "The lattice lengths are the unstrained crystal's, and the bare levels the strained film's.", "hse06_gap_eV": 8.79, "r2scan_rvv10_gap_without_spin_orbit_coupling_eV": 6.98, "spin_orbit_coupling_included": false, "bare_ionisation_energy_eV": 12.93, "bare_electron_affinity_eV": 4.14}, "fit": "5 cells of ScF₃(110) on 6 of SnSe(100), with [1-12] along [021], in 113.7 Å² and 236 atoms; the film is strained by +4.1% and −5.0% in the plane and +0.7% along its normal", "values": {"valence_offset_eV": -7.88, "conduction_offset_eV": -0.07, "work_of_separation_J_per_m2": 0.12, "shortest_distance_across_A": 2.98, "interface_dipole_eV": 0.31, "alignment": "between types I and II, as the two conduction edges are nearly level"}, "standard_errors": {}, "definitions": {"valence_offset_eV": "The film's valence edge less the substrate's.", "conduction_offset_eV": "The film's conduction edge less the substrate's.", "work_of_separation_J_per_m2": "The energy to part the interface into two relaxed slabs, with the film still strained.", "shortest_distance_across_A": "The shortest distance between an atom of the substrate and one of the film.", "interface_dipole_eV": "How far joining raises the film's levels against the substrate's, from where a common vacuum level puts them."}, "search": ["the learned potential PET-MAD, with D3's dispersion, relaxed 32 placings, and has a work of separation of 0.30 J/m² for this one", "SnSe ends, before relaxing and in one cell of its face, in Sn, Se at 0.3 Å, Se at 2.7 Å", "ScF₃ ends, before relaxing and in one cell of its face, in F, ScF at 1.4 Å, F₂ at 2.9 Å (the cut goes through a plane of F₂, and leaves it partly filled, with F)"], "other_endings": [], "bonding": "shortest distance across 2.98 Å (F–Sn, the film's atom first); contacts within 1.17 times their covalent radii and 0.7 Å of both atoms' shortest: none", "structure": {"cell_A": [[8.224, 4.608, 0.0], [-8.224, 9.216, 0.0], [0.0, 0.0, 57.6]], "symbols": "Sn Se Se Sn Sn Se Se Sn Sn Se Se Sn Sn Se Se Sn Sn Se Se Sn Sn Se Se Sn Sn Se Se Sn Sn Se Se Sn Sn Se Se Sn Sn Se Se Sn Sn Se Se Sn Sn Se Se Sn Sn Se Se Sn Sn Se Se Sn Sn Se Se Sn Sn Se Se Sn Sn Se Se Sn Sn Se Se Sn Sn Se Se Sn Sn Se Se Sn Sn Se Se Sn Sn Se Se Sn Sn Se Se Sn Sn Se Se Sn F Sc F F F Sc F F F Sc F F F Sc F F F Sc F F F Sc F F F Sc F F F Sc F F F Sc F F F Sc F F F Sc F F F Sc F F F Sc F F F Sc F F F Sc F F F Sc F F F Sc F F F Sc F F F Sc F F F Sc F F F Sc F F F Sc F F F Sc F F F Sc F F F Sc F F F Sc F F F Sc F F F Sc F F F Sc F F F Sc F F F Sc F F F Sc F F F Sc F F F Sc F F F Sc F F", "substrate_atoms": 96, "positions_from_the_learned_potential_A": [[-1.04, 8.73, 7.1], [-3.1, 6.88, 7.41], [-1.05, 9.18, 9.81], [-3.1, 6.42, 10.11], [-1.03, 7.48, 12.87], [-3.08, 4.7, 13.2], [-1.03, 7.0, 15.59], [-3.08, 5.17, 15.93], [-1.03, 8.65, 18.61], [-3.08, 6.82, 18.95], [-1.03, 9.13, 21.34], [-3.08, 6.35, 21.67], [-1.0, 7.45, 24.44], [-3.07, 4.66, 24.71], [-1.02, 6.99, 27.11], [-3.04, 5.11, 27.43], [7.18, 4.13, 7.1], [-3.1, 11.49, 7.41], [7.18, 4.58, 9.81], [-3.1, 11.03, 10.11], [-1.03, 12.08, 12.87], [-3.08, 9.3, 13.2], [-1.03, 11.61, 15.59], [-3.08, 9.78, 15.93], [7.2, 4.04, 18.61], [-3.08, 11.43, 18.95], [7.2, 4.52, 21.34], [-3.08, 10.96, 21.67], [-1.02, 12.05, 24.42], [-3.07, 9.29, 24.68], [-1.02, 11.64, 27.12], [-3.08, 9.77, 27.42], [3.07, 4.13, 7.1], [1.01, 2.27, 7.41], [3.07, 4.58, 9.81], [1.01, 1.81, 10.11], [3.08, 2.87, 12.87], [-7.2, 9.3, 13.2], [3.08, 2.39, 15.59], [-7.2, 9.78, 15.93], [3.08, 4.04, 18.61], [1.03, 2.22, 18.95], [3.08, 4.52, 21.34], [1.03, 1.74, 21.67], [3.08, 2.85, 24.39], [-7.18, 9.27, 24.72], [3.11, 2.4, 27.06], [-7.16, 9.74, 27.43], [3.07, 8.73, 7.1], [1.01, 6.88, 7.41], [3.07, 9.18, 9.81], [1.01, 6.42, 10.11], [3.08, 7.48, 12.87], [1.03, 4.7, 13.2], [3.08, 7.0, 15.59], [1.03, 5.17, 15.93], [3.08, 8.65, 18.61], [1.03, 6.82, 18.95], [3.08, 9.13, 21.34], [1.03, 6.35, 21.67], [3.08, 7.44, 24.47], [1.03, 4.67, 24.76], [3.1, 6.97, 27.14], [1.01, 5.17, 27.51], [-5.16, 8.73, 7.1], [1.01, 11.49, 7.41], [-5.16, 9.18, 9.81], [1.01, 11.03, 10.11], [-5.14, 7.48, 12.87], [1.03, 9.3, 13.2], [-5.14, 7.0, 15.59], [1.03, 9.78, 15.93], [-5.14, 8.65, 18.61], [1.03, 11.43, 18.95], [-5.14, 9.13, 21.34], [1.03, 10.96, 21.67], [-5.11, 7.44, 24.43], [1.04, 9.29, 24.75], [-5.09, 7.0, 27.1], [1.05, 9.81, 27.5], [-1.04, 4.13, 7.1], [5.12, 6.88, 7.41], [-1.05, 4.58, 9.81], [5.12, 6.42, 10.11], [-1.03, 2.87, 12.87], [5.14, 4.7, 13.2], [-1.03, 2.39, 15.59], [5.14, 5.17, 15.93], [-1.03, 4.04, 18.61], [5.14, 6.82, 18.95], [-1.03, 4.52, 21.34], [5.14, 6.35, 21.67], [-1.01, 2.82, 24.46], [5.15, 4.68, 24.57], [-1.03, 2.34, 27.13], [5.13, 5.06, 27.34], [-0.24, 8.07, 50.5], [0.44, 7.77, 48.82], [-0.17, 5.82, 48.79], [-3.05, 9.77, 47.59], [-0.72, 8.43, 47.39], [-2.0, 9.16, 46.01], [-2.83, 7.32, 45.99], [-0.77, 8.47, 44.59], [-3.23, 9.85, 44.59], [0.47, 7.78, 43.15], [-0.36, 5.93, 43.15], [-3.23, 9.85, 41.72], [-0.77, 8.47, 41.72], [-2.0, 9.16, 40.28], [-2.82, 7.32, 40.28], [-0.77, 8.47, 38.84], [-3.23, 9.85, 38.84], [0.47, 7.78, 37.41], [-0.36, 5.93, 37.41], [-3.23, 9.85, 35.97], [-0.77, 8.47, 35.97], [-1.98, 9.16, 34.59], [-2.73, 7.28, 34.51], [-0.76, 8.67, 33.03], [-3.17, 9.73, 33.04], [0.51, 7.73, 31.82], [-0.57, 6.04, 32.07], [0.68, 7.44, 29.99], [-5.17, 10.83, 50.5], [-4.49, 10.53, 48.82], [-5.1, 8.58, 48.79], [0.24, 3.32, 47.59], [2.57, 1.98, 47.39], [1.29, 2.71, 46.01], [0.46, 0.87, 45.99], [2.52, 2.02, 44.59], [0.05, 3.4, 44.59], [-4.47, 10.54, 43.15], [-5.29, 8.7, 43.15], [0.05, 3.4, 41.72], [2.52, 2.02, 41.72], [1.29, 2.71, 40.28], [0.47, 0.87, 40.28], [2.52, 2.02, 38.84], [0.05, 3.4, 38.84], [-4.47, 10.54, 37.41], [-5.29, 8.7, 37.41], [0.05, 3.4, 35.97], [2.52, 2.02, 35.97], [1.29, 2.72, 34.59], [0.44, 0.88, 34.54], [2.37, 2.0, 33.0], [0.2, 3.46, 33.04], [-4.45, 10.53, 31.8], [-5.33, 8.7, 31.68], [-4.23, 10.56, 29.95], [-1.88, 4.38, 50.5], [-1.2, 4.08, 48.82], [-1.81, 2.13, 48.79], [-4.69, 6.08, 47.59], [-2.37, 4.75, 47.39], [-3.65, 5.48, 46.01], [3.75, 8.24, 45.99], [-2.41, 4.78, 44.59], [-4.88, 6.17, 44.59], [-1.18, 4.09, 43.15], [-2.0, 2.25, 43.15], [-4.88, 6.17, 41.72], [-2.41, 4.78, 41.72], [-3.65, 5.47, 40.28], [3.76, 8.24, 40.28], [-2.41, 4.78, 38.84], [-4.88, 6.17, 38.84], [-1.18, 4.09, 37.41], [-2.0, 2.25, 37.41], [-4.88, 6.17, 35.97], [-2.41, 4.78, 35.97], [-3.66, 5.48, 34.58], [3.63, 8.3, 34.58], [-2.64, 4.6, 33.04], [-4.72, 6.22, 32.99], [-1.19, 4.12, 31.81], [-1.8, 2.18, 31.71], [-1.2, 4.35, 29.97], [1.41, 11.75, 50.5], [2.09, 11.45, 48.82], [1.48, 9.51, 48.79], [6.82, 4.24, 47.59], [0.92, 12.12, 47.39], [-0.36, 12.85, 46.01], [-1.18, 11.01, 45.99], [0.88, 12.16, 44.59], [6.63, 4.32, 44.59], [-6.11, 6.86, 43.15], [1.29, 9.62, 43.15], [6.63, 4.32, 41.72], [0.88, 12.16, 41.72], [-0.36, 12.85, 40.28], [-1.18, 11.0, 40.28], [0.88, 12.16, 38.84], [6.63, 4.32, 38.84], [-6.11, 6.86, 37.41], [1.29, 9.62, 37.41], [6.63, 4.32, 35.97], [0.88, 12.16, 35.97], [-0.36, 12.85, 34.6], [-1.26, 11.05, 34.55], [0.84, 12.07, 33.14], [6.85, 4.25, 32.93], [2.05, 11.46, 31.76], [1.5, 9.5, 31.74], [1.44, 11.59, 30.0], [4.7, 5.3, 50.5], [5.38, 5.0, 48.82], [4.77, 3.05, 48.79], [1.89, 7.01, 47.59], [4.21, 5.67, 47.39], [2.93, 6.4, 46.01], [2.11, 4.56, 45.99], [4.17, 5.7, 44.59], [1.7, 7.09, 44.59], [5.4, 5.01, 43.15], [4.58, 3.17, 43.15], [1.7, 7.09, 41.72], [4.17, 5.7, 41.72], [2.93, 6.4, 40.28], [2.11, 4.55, 40.28], [4.17, 5.7, 38.84], [1.7, 7.09, 38.84], [5.4, 5.01, 37.41], [4.58, 3.17, 37.41], [1.7, 7.09, 35.97], [4.17, 5.7, 35.97], [2.94, 6.4, 34.62], [2.19, 4.53, 34.53], [4.24, 5.84, 33.14], [1.84, 6.91, 32.99], [5.42, 5.03, 31.83], [4.58, 3.18, 31.95], [5.01, 5.15, 30.0]], "relaxed_positions_A": [[-1.04, 8.73, 7.1], [-3.1, 6.88, 7.41], [-1.05, 9.18, 9.81], [-3.1, 6.42, 10.11], [-1.03, 7.48, 12.87], [-3.08, 4.7, 13.2], [-1.03, 7.0, 15.59], [-3.08, 5.17, 15.93], [-1.03, 8.65, 18.61], [-3.08, 6.82, 18.95], [-1.03, 9.13, 21.34], [-3.08, 6.35, 21.67], [-1.02, 7.41, 24.39], [-3.09, 4.64, 24.68], [-1.04, 6.94, 27.09], [-3.08, 5.08, 27.36], [7.18, 4.13, 7.1], [-3.1, 11.49, 7.41], [7.18, 4.58, 9.81], [-3.1, 11.03, 10.11], [-1.03, 12.08, 12.87], [-3.08, 9.3, 13.2], [-1.03, 11.61, 15.59], [-3.08, 9.78, 15.93], [7.2, 4.04, 18.61], [-3.08, 11.43, 18.95], [7.2, 4.52, 21.34], [-3.08, 10.96, 21.67], [-1.03, 12.02, 24.38], [-3.07, 9.26, 24.64], [-1.03, 11.59, 27.1], [-3.09, 9.72, 27.33], [3.07, 4.13, 7.1], [1.01, 2.27, 7.41], [3.07, 4.58, 9.81], [1.01, 1.81, 10.11], [3.08, 2.87, 12.87], [-7.2, 9.3, 13.2], [3.08, 2.39, 15.59], [-7.2, 9.78, 15.93], [3.08, 4.04, 18.61], [1.03, 2.22, 18.95], [3.08, 4.52, 21.34], [1.03, 1.74, 21.67], [3.06, 2.82, 24.34], [-7.19, 9.25, 24.69], [3.09, 2.34, 27.03], [-7.19, 9.71, 27.36], [3.07, 8.73, 7.1], [1.01, 6.88, 7.41], [3.07, 9.18, 9.81], [1.01, 6.42, 10.11], [3.08, 7.48, 12.87], [1.03, 4.7, 13.2], [3.08, 7.0, 15.59], [1.03, 5.17, 15.93], [3.08, 8.65, 18.61], [1.03, 6.82, 18.95], [3.08, 9.13, 21.34], [1.03, 6.35, 21.67], [3.07, 7.41, 24.41], [1.03, 4.66, 24.71], [3.08, 6.96, 27.11], [1.02, 5.12, 27.42], [-5.16, 8.73, 7.1], [1.01, 11.49, 7.41], [-5.16, 9.18, 9.81], [1.01, 11.03, 10.11], [-5.14, 7.48, 12.87], [1.03, 9.3, 13.2], [-5.14, 7.0, 15.59], [1.03, 9.78, 15.93], [-5.14, 8.65, 18.61], [1.03, 11.43, 18.95], [-5.14, 9.13, 21.34], [1.03, 10.96, 21.67], [-5.13, 7.42, 24.4], [1.03, 9.26, 24.7], [-5.13, 6.97, 27.12], [1.03, 9.74, 27.38], [-1.04, 4.13, 7.1], [5.12, 6.88, 7.41], [-1.05, 4.58, 9.81], [5.12, 6.42, 10.11], [-1.03, 2.87, 12.87], [5.14, 4.7, 13.2], [-1.03, 2.39, 15.59], [5.14, 5.17, 15.93], [-1.03, 4.04, 18.61], [5.14, 6.82, 18.95], [-1.03, 4.52, 21.34], [5.14, 6.35, 21.67], [-1.02, 2.81, 24.4], [5.14, 4.65, 24.57], [-1.04, 2.34, 27.1], [5.12, 5.06, 27.27], [-0.22, 8.06, 50.5], [0.46, 7.76, 48.83], [-0.15, 5.82, 48.8], [-3.03, 9.77, 47.6], [-0.7, 8.43, 47.39], [-1.99, 9.16, 46.02], [-2.81, 7.32, 45.99], [-0.75, 8.47, 44.59], [-3.22, 9.85, 44.59], [0.48, 7.78, 43.16], [-0.34, 5.93, 43.16], [-3.22, 9.85, 41.72], [-0.75, 8.47, 41.72], [-1.98, 9.16, 40.28], [-2.81, 7.32, 40.28], [-0.75, 8.47, 38.85], [-3.22, 9.85, 38.85], [0.48, 7.78, 37.41], [-0.34, 5.93, 37.41], [-3.22, 9.85, 35.98], [-0.75, 8.47, 35.98], [-1.97, 9.16, 34.55], [-2.72, 7.28, 34.55], [-0.73, 8.65, 33.05], [-3.18, 9.74, 33.07], [0.54, 7.72, 31.78], [-0.53, 6.02, 32.11], [0.65, 7.45, 29.98], [-5.15, 10.83, 50.5], [-4.48, 10.53, 48.83], [-5.09, 8.58, 48.8], [0.26, 3.32, 47.6], [2.59, 1.98, 47.39], [1.3, 2.71, 46.02], [0.48, 0.87, 45.99], [2.54, 2.02, 44.59], [0.07, 3.4, 44.59], [-4.45, 10.54, 43.16], [-5.27, 8.7, 43.16], [0.07, 3.4, 41.72], [2.54, 2.02, 41.72], [1.3, 2.71, 40.28], [0.48, 0.87, 40.28], [2.54, 2.02, 38.85], [0.07, 3.4, 38.85], [-4.45, 10.54, 37.41], [-5.27, 8.7, 37.41], [0.07, 3.4, 35.98], [2.54, 2.02, 35.98], [1.31, 2.71, 34.55], [0.45, 0.89, 34.6], [2.37, 1.98, 33.01], [0.2, 3.47, 33.07], [-4.43, 10.54, 31.77], [-5.27, 8.68, 31.68], [-4.11, 10.63, 29.97], [-1.86, 4.38, 50.5], [-1.19, 4.08, 48.83], [-1.8, 2.13, 48.8], [-4.68, 6.08, 47.6], [-2.35, 4.74, 47.39], [-3.63, 5.48, 46.02], [3.77, 8.24, 45.99], [-2.4, 4.78, 44.59], [-4.86, 6.16, 44.59], [-1.16, 4.09, 43.16], [-1.98, 2.25, 43.16], [-4.86, 6.16, 41.72], [-2.4, 4.78, 41.72], [-3.63, 5.47, 40.28], [3.77, 8.24, 40.28], [-2.4, 4.78, 38.85], [-4.86, 6.16, 38.85], [-1.16, 4.09, 37.41], [-1.98, 2.25, 37.41], [-4.86, 6.16, 35.98], [-2.4, 4.78, 35.98], [-3.65, 5.48, 34.53], [3.64, 8.3, 34.62], [-2.61, 4.58, 33.06], [-4.69, 6.23, 33.0], [-1.18, 4.12, 31.77], [-1.76, 2.16, 31.71], [-1.17, 4.37, 29.96], [1.42, 11.75, 50.5], [2.1, 11.45, 48.83], [1.49, 9.51, 48.8], [6.84, 4.24, 47.6], [0.94, 12.12, 47.39], [-0.34, 12.85, 46.02], [-1.17, 11.01, 45.99], [0.89, 12.16, 44.59], [6.65, 4.32, 44.59], [-6.1, 6.86, 43.16], [1.3, 9.62, 43.16], [6.65, 4.32, 41.72], [0.89, 12.16, 41.72], [-0.34, 12.85, 40.28], [-1.16, 11.0, 40.28], [0.89, 12.16, 38.85], [6.65, 4.32, 38.85], [-6.1, 6.86, 37.41], [1.3, 9.62, 37.41], [6.65, 4.32, 35.98], [0.89, 12.16, 35.98], [-0.34, 12.85, 34.55], [-1.23, 11.04, 34.58], [0.96, 12.07, 33.23], [6.91, 4.24, 32.92], [2.05, 11.47, 31.71], [1.53, 9.5, 31.81], [1.09, 11.72, 30.17], [4.71, 5.3, 50.5], [5.39, 5.0, 48.83], [4.78, 3.05, 48.8], [1.9, 7.01, 47.6], [4.23, 5.67, 47.39], [2.95, 6.4, 46.02], [2.12, 4.56, 45.99], [4.18, 5.7, 44.59], [1.72, 7.09, 44.59], [5.42, 5.01, 43.16], [4.59, 3.17, 43.16], [1.72, 7.09, 41.72], [4.18, 5.7, 41.72], [2.95, 6.4, 40.28], [2.13, 4.55, 40.28], [4.18, 5.7, 38.85], [1.72, 7.09, 38.85], [5.42, 5.01, 37.41], [4.59, 3.17, 37.41], [1.72, 7.09, 35.98], [4.18, 5.7, 35.98], [2.97, 6.4, 34.58], [2.2, 4.53, 34.57], [4.36, 5.83, 33.26], [1.89, 6.89, 32.97], [5.4, 5.04, 31.8], [4.62, 3.17, 32.06], [4.5, 5.33, 30.23]], "largest_force_eV_per_A": 0.05}, "notes_on_the_results": {"warnings": ["ScF₃'s bare levels, and so the dipole, are those of its partly filled plane, and may be far from a real surface's. So may the line-up, where the crystals hardly bond.", "The joined cell has rearranged, moving an atom of F in ScF₃ by 1.8 Å, and another search could end elsewhere.", "Alone, the slab of ScF₃ has rearranged, moving an atom of F by 1.7 Å, much as in the joined cell. Its bare levels are that slab's, and the work is measured against it."]}, "run_times": ["structure search with the learned potential PET-MAD and D3 (236 atoms): 683 s on 16 vCPUs (AMD EPYC).", "r²SCAN+rVV10 potentials and edges of a bulk crystal in our DFT code, 2 runs (4 to 8 atoms): 6 to 18 s each on 16 vCPUs (AMD EPYC).", "HSE06 band edges of a bulk crystal in our DFT code, 2 runs (4 to 8 atoms): 5 to 15 s each on 16 vCPUs (AMD EPYC).", "r²SCAN+rVV10 relaxation of a slab in our DFT code, 3 runs (96 to 236 atoms): 154 to 1,097 s each on 16 vCPUs (Intel Xeon).", "r²SCAN+rVV10 single point of a slab in our DFT code, 3 runs (96 to 236 atoms): 111 to 331 s each on 16 vCPUs (Intel Xeon)."]}